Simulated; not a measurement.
{"property": "binding of a point defect to a dislocation", "host": "Ir", "host_structure": "fcc", "dislocation": "1/2⟨110⟩ 60° dislocation", "burgers_vector": "1/2⟨110⟩, 2.71 Å long", "line": "⟨110⟩", "glide_plane": "{111}", "defect": "Pd in place of Ir", "series": ["Substitutes for Ir, and its vacancy, at the 1/2⟨110⟩ 60° dislocation in Ir, by defect", "Pd in place of Ir at the dislocations of Ir, by dislocation", "Substitutional Pd at the 1/2⟨110⟩ 60° dislocation in fcc elements, by host"], "definition": "The defect's energy in the perfect crystal less that at its best place found at the core, each over the same cell without it, so that a positive value means attraction. The defect is defined by the atoms added and removed, and may take any shape.", "cell": "A periodic cell of 630 atoms, 8.1 Å long along the line, has two straight dislocations of opposite sign. Each lies 24 Å from the nearest other, and the cell was strained to cancel its mean normal stresses across the line, which leaves shear stresses of up to 2.5 GPa. Like dislocations repeat every 41 Å on a glide plane, which makes a split or spread core narrower than a lone one. One dislocation takes the defect.", "method": "Plane-wave PAW DFT in our DFT code, at 0 K, with no vibrations or spin–orbit coupling. Every run has a cutoff of 330 eV (the middle of its fade, and below the program's default for many elements), with our DFT code's larger frozen core for Ir, and Gaussian smearing of 0.25 eV. PBEsol relaxed the structures, at its own lattice. The values in r²SCAN and RPBE are single points on those, scaled to each one's own volume. Each supercell's energy follows our DFT code's search for lower electronic states, magnetic ones included. The reference is a perfect supercell of 243 atoms with the same length along the line. Forces are under 0.02 eV/Å, with the atoms over 11 Å across the line from the defect held, on a 1×1×2 k-mesh that is shifted by a quarter step. Half-shifted meshes of 2×2×8 and 3×3×8 in the two cells, run from the same moments with no new search, change PBEsol's binding by +0.01 eV, which is added to each method's value. They also decide between places within 0.08 eV.", "search": "At the core the learned potential PET-MAD made 42 relaxations, from unlike sites and from random leaps. DFT relaxed 5 structures: the lowest of those and some sites picked for their strain or bonding. The perfect crystal was searched likewise, with 1 in DFT.", "known_errors": "This kind of calculation narrowly missed its check against measurements. r²SCAN gave 9 of 13 bindings within a factor of 1.5 (median error 18%), while H in Al, N in Fe, O in Ta and Ag in Al were 36 to 70% too weak. Differences between like cases had 13 of 16 signs right, but a median error of 53%, where 50% was allowed. That covers only the hosts Al, Fe, Ni, Cu, Ag, Ta and W. In a test with embedded-atom potentials, this cell bound a vacancy 15% more strongly in Al and 26% more strongly in Cu than a cell over twice as wide. In 5 DFT repeats, a line at least half as long again changed the binding by 0.015 eV (3%) on average. In 11 random cases, a search twice as wide and from another seed changed none by over 0.03 eV (3%). On nine bindings in Al, Cu, Mo and W, eight of them in smaller cells, r²SCAN in VASP differed by 0.012 eV (2%) on average, and by at most 0.035 eV (9%). On 27 in Al, Nb and Ta it differed by 0.029 eV (4%) on average, and most for Fe, whose moments differed too: by 0.12 eV (14%) in Ta, and by 0.23 eV in Nb, where our DFT code found no binding. In 58 tests of r²SCAN, PBEsol and RPBE on small cells, these settings gave forces within 0.5% of those at 600 eV with the default cores.", "binding_energy_eV": {"PBEsol": 0.41, "r²SCAN": 0.45, "RPBE": 0.43}, "agreement": "All find attraction. They span 0.04 eV, or 9% of their mean size.", "by_place": {"about": "PBEsol's binding at each unlike place that it relaxed, on the relaxations' mesh, plus the finer meshes' change of the best place's binding. So the other rows can be 0.1 eV off.", "columns": ["x from the core's middle (Å)", "y", "the clean site's volume (% over the crystal's)", "nearest atoms", "binding (eV)"], "rows": [[-3.4, 1.3, 8.2, "13 Ir at 2.64–3.18 Å", 0.41], [4.2, 1.4, 5.4, "12 Ir at 2.67–3.13 Å", 0.38], [-3.5, -0.9, -2.1, "11 Ir at 2.58–2.80 Å", 0.21], [0.3, -12.1, -0.2, "12 Ir at 2.72–2.74 Å", 0.03, "between the dislocations"], [-2.8, -3.2, -3.2, "12 Ir at 2.62–2.79 Å", 0.01]]}, "structures_in_PBEsol": {"about": "Of the main states. Atoms are given in Å from the guest, with z along the line, and at the core y normal to {111}. The crystal's nearest neighbours are 2.71 Å apart. A Löwdin charge depends on its basis, and suits only a comparison of the two places.", "clean_core": {"atoms_unlike_the_crystal's_by_common_neighbour_analysis_in_2.71_ang_of_line": {"hcp": 7, "other": 3}}, "at_the_core": {"ang_from_the_core's_middle": 3.6, "side": "away from the extra half-plane (stretched)", "clean_site's_Voronoi_volume_percent_over_the_crystal's": 8.2, "nearest_atoms": "13 Ir at 2.64–3.18 Å", "ang_off_its_site": 0.04, "host_atoms_that_moved_over_0.3_bonds": 0, "Lowdin_charge_e": 0.21, "moment_added_to_the_cell_muB": 0.0, "atoms": ["Pd 0.00 0.00 0.00", "Ir -0.08 -2.32 1.26", "Ir -0.85 2.20 -1.27", "Ir 0.05 0.01 2.73", "Ir 0.05 -0.01 -2.73", "Ir -0.09 -2.32 -1.46", "Ir 1.70 2.16 0.13", "Ir -0.85 2.20 1.46", "Ir -2.61 0.07 1.36", "Ir -2.62 0.07 -1.37", "Ir 2.64 -0.01 -1.35", "Ir 2.64 0.00 1.38", "Ir 2.13 -2.26 -0.12", "Ir -2.30 -2.20 -0.08", "Ir 1.64 2.14 -2.57", "Ir 1.65 2.15 2.83", "Ir -3.27 2.30 0.07", "Ir 2.13 -2.27 2.58"]}, "in_the_perfect_crystal": {"nearest_atoms": "12 Ir at 2.73 Å", "ang_off_its_site": 0.0, "host_atoms_that_moved_over_0.3_bonds": 0, "Lowdin_charge_e": 0.24, "moment_added_to_the_cell_muB": 0.0, "atoms": ["Pd 0.00 0.00 0.00", "Ir -2.36 0.00 -1.36", "Ir 2.36 0.00 1.36", "Ir -0.79 2.23 -1.36", "Ir -2.36 0.00 1.36", "Ir 2.36 0.00 -1.36", "Ir 0.79 -2.23 1.36", "Ir -0.79 2.23 1.36", "Ir 0.79 -2.23 -1.36", "Ir 0.00 0.00 2.73", "Ir 0.00 0.00 -2.73", "Ir -1.58 -2.23 0.00", "Ir 1.58 2.23 0.00", "Ir -1.56 -2.21 -2.70", "Ir 1.56 2.21 2.70", "Ir -1.56 -2.21 2.70", "Ir 1.56 2.21 -2.70", "Ir -3.12 2.21 0.00", "Ir 3.12 -2.21 0.00"]}}, "run_times": ["PBEsol relaxation of the host alone in the dipole's cell, with a search for lower electronic states, in our DFT code (630 atoms): 256 s on one H200.", "a search of a defect's sites and shapes, with the learned potential PET-MAD, 2 runs (243 to 630 atoms): 149 to 261 s each on 16 vCPUs (AMD EPYC).", "PBEsol relaxation of the defect in the dipole's cell, with a search for lower electronic states, in our DFT code, 5 runs (630 atoms): 211 to 229 s each on one H100.", "PBEsol single point of the host alone in the dipole's cell, on a finer mesh, in our DFT code, 2 runs (630 atoms): 245 to 369 s each on one H200.", "PBEsol single point of the defect in the dipole's cell, on a finer mesh, in our DFT code, which lacked memory, which ended unfinished, 2 runs: 710 to 765 s each on 32 vCPUs (AMD EPYC, Intel Xeon).", "PBEsol single point of the defect in the dipole's cell, on a finer mesh, in our DFT code, 2 runs (630 atoms): 403 to 509 s each on one H100.", "r²SCAN single point of the defect in the dipole's cell, with a search for lower electronic states, in our DFT code (630 atoms): 293 s on one H100.", "r²SCAN single point of the host alone in the dipole's cell, with a search for lower electronic states, in our DFT code (630 atoms): 294 s on one H200.", "RPBE single point of the defect in the dipole's cell, with a search for lower electronic states, in our DFT code (630 atoms): 197 s on one H100.", "RPBE single point of the host alone in the dipole's cell, with a search for lower electronic states, in our DFT code (630 atoms): 198 s on one H200.", "PBEsol relaxation of the host alone in the perfect supercell, with a search for lower electronic states, in our DFT code (243 atoms): 751 s on 16 vCPUs (AMD EPYC).", "PBEsol relaxation of the defect in the perfect supercell, with a search for lower electronic states, in our DFT code (243 atoms): 1,021 s on 16 vCPUs (AMD EPYC).", "PBEsol single point of the host alone in the perfect supercell, on a finer mesh, in our DFT code (243 atoms): 41 s on one H200.", "PBEsol single point of the defect in the perfect supercell, on a finer mesh, in our DFT code (243 atoms): 56 s on one H200.", "r²SCAN single point of the defect in the perfect supercell, with a search for lower electronic states, in our DFT code (243 atoms): 1,729 s on 16 vCPUs (AMD EPYC).", "r²SCAN single point of the host alone in the perfect supercell, with a search for lower electronic states, in our DFT code (243 atoms): 1,219 s on 16 vCPUs (AMD EPYC).", "RPBE single point of the defect in the perfect supercell, with a search for lower electronic states, in our DFT code (243 atoms): 1,257 s on 16 vCPUs (AMD EPYC).", "RPBE single point of the host alone in the perfect supercell, with a search for lower electronic states, in our DFT code (243 atoms): 890 s on 16 vCPUs (AMD EPYC)."]}